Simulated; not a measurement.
{"series": "Thermal ALD from Ir(acac)3 and B2H6", "what_changes": "the film or its face", "about": "These values are gathered from the members' own records, and the series may have further members that aren't given here. A pair of members is compared in the methods that have both. The methods disagree on it if two put it in opposite orders, each by more than any stated margin, and it's otherwise too close to tell if one is within that margin. Signs are counted likewise. A percentage is null where the mean size is within the margin. Agreement between methods doesn't show that they're right.", "quantities": [{"quantity": "the lowest temperature at which one dose of the precursor by itself leaves a C atom a nm² in broken ligands, in K", "methods_and_checks": ["Our own mean-field simulations of thermal ALD on one face of the film, every 25 °C from 50 to 650 °C, with rate constants from plane-wave DFT: rev-vdW-DF2's structures and vibrations, and each functional's single points. Doses are 10 Pa of the precursor for 2 s and 100 Pa of each co-reactant for 10 s. optB88-vdW is close kin to rev-vdW-DF2, and RPBE has no dispersion, which can give a molecule a false barrier to landing. The model has only the film's own surface and buries free carbon only where a quantity says so, so it can miss the decomposition that ends a real window. It assumes that by-products never return, so that an uphill cycle can run, that a dose of Si or B limits itself, and that just one layer of a compound film can react in a cycle, and mixes freely. It also assumes that H and a co-reactant's own species don't crowd the precursor's, though in DFT's layers they do. Many windows rest on that, so a note gives rev-vdW-DF2's value with shared crowding where it differs. Each cycle has its own list of steps, whose choice can change a carbon-bearing precursor's growth hundreds of times, and decide whether there is any. A full layer can jam, since a step's products need their whole size in it, which can give a false lack of growth. Growth can be very sensitive to those sizes: making one residue 7% smaller cut one cycle's a hundredfold, and giving fragments that differ only in H their own sizes, in place of one, moved some onsets by over 200 K, in several functionals alike. Growth counts as the film's where it's near its composition, the precursor doesn't go on depositing with its residues, and no one foreign solid stays favoured, with over one atom a nm² of its foreign elements on the face, through all the doses (in unlimited growth, the precursor's) of the last cycle, or of most of the last ones where they swing. One usually is after some dose, so a real film may be impure. Growth doesn't count as self-limited where a longer dose of the precursor, or of a co-reactant with Al or Zn, was found to raise the deposit steeply, to several layers. All four functionals put every checked deposition from a halide, a carbonyl or RuO4 too far uphill, by about half of its enthalpy's mean size, so a lack of growth, or etching, may be false even where they agree. This model missed our pass mark against published processes (70% of each outcome right, and temperatures within 50 K, better than guessing their median and 75% in order). So did an earlier version, whose cases guided its changes. It ran at its own doses, on flat faces, and is fitted to no case, but wasn't built blind to any. Growth counted, self-limited or not, at any temperature that the paper tried, unless one foreign solid stayed favoured. The figures are rev-vdW-DF2's. Its new cases are too few for a pass. Of 6 processes that grew the metal, it grew it in 3, but all of those are just old cases with one more dose. In 6 that grew an oxide or a nitride, it grew no metal, but nothing else either. For 7 precursors, its temperatures of decomposition were a mean 219 K from the published ones (42% of the absolute temperature; +162 K with its sign), or 120 K (23%; +40 K) if their carbon can become graphite, against 85 K for guessing their median. Many of the published ones are only upper bounds, and one is disputed. On the old cases, which are no test of the changes, it grew the metal in 19 of the 24 that did (RPBE in 4, and rev-vdW-DF2 in 2 if every adsorbate crowds every other), and wrongly in 3 of the 11 that didn't. It was off by 78 K (16%; +58 K) in 18 lowest reported temperatures of growth, against 47 K for guessing, and by 267 K (50%; +255 K) in 8 of decomposition, or 126 K (24%; +37 K) with graphite, against 86 K. Temperatures outside 50 to 650 °C count as those ends, and without graphite 9 of the 15 precursors didn't decompose below 650 °C. Most of the processes that grew the metal burn the ligands of Ru, Rh or Ir, and none confirms the model's growth from a chloride, or of a silicide or an aluminide. The model also missed our pass mark on published processes for Co, Cu, Ni, Pt, W and four nitrides, with no silicide or aluminide among them. They were listed beforehand, but the model was then changed after runs on closely related cycles, and a few weren't calculated. In rev-vdW-DF2 it grew the metal in 13 of 15 that did (7 if every adsorbate crowds every other, and 4 in RPBE), though two of those were only a Cu precursor's own decomposition. The count stayed at 13 until more of nitrogen's steps were added, which made it 14, but that came after these results had been seen, so the gain is no test. It grew the metal in just 2 of 12 more that had been set aside as poorer tests. It grew a conducting nitride in 2 of 10 that did, and only from 450 °C. Of 28 that gave an oxide, another nitride or nothing, it wrongly grew the conductor in 11 (4 with that crowding), and nothing in 14. With O₂ or O₃ as the only co-reactant, all 12 processes of Co, Cu, Ni and W really gave oxides, but it gave the metal in 7. It was off by a mean 122 K (23% of the absolute temperature; +89 K with its sign) in 11 lowest reported temperatures of growth, most of all on the nitrides, against 79 K for guessing their median. In 11 temperatures of decomposition, many only bounds and none on Cu or Ni, it was off by 264 K (51%; +264 K), or 135 K (26%; +84 K) with graphite, against 66 K. Those figures count as 650 °C the 2 that didn't grow below that, and the 7 that didn't decompose (1 with graphite)."], "members": [{"member": "Ir(100)", "note": "None up to 923 K in RPBE. Perhaps lower in rev-vdW-DF2, r²SCAN+rVV10 and optB88-vdW. The precursor's carbon has no sink in the model's main runs, so any that stays shuts the face, and limits the growth by assumption. A lack of deposition by the precursor alone, or a window's upper end, is therefore no sign that it's stable. In the other limit, if its carbon can also become graphite with no barrier, which may be too easy, the precursor alone first goes on depositing at 250 °C in rev-vdW-DF2. Only bare C atoms and chains become graphite, so any other fragments can jam the face, and delay that by over 100 K. Near or below the simulated amounts of C*, DFT's layers rebuild the face or react, so their saturation is unsure, and a real face may go on reacting.", "rev-vdW-DF2": 323.0, "r²SCAN+rVV10": 323.0, "optB88-vdW": 323.0}, {"member": "Ir(111)", "note": "None up to 923 K in RPBE. Perhaps lower in rev-vdW-DF2, r²SCAN+rVV10 and optB88-vdW. The precursor's carbon has no sink in the model's main runs, so any that stays shuts the face, and limits the growth by assumption. A lack of deposition by the precursor alone, or a window's upper end, is therefore no sign that it's stable. In the other limit, if its carbon can also become graphite with no barrier, which may be too easy, the precursor alone first goes on depositing at 225 °C in rev-vdW-DF2. Only bare C atoms and chains become graphite, so any other fragments can jam the face, and delay that by over 100 K.", "rev-vdW-DF2": 323.0, "r²SCAN+rVV10": 323.0, "optB88-vdW": 323.0}, {"member": "Ir(211)", "note": "None up to 923 K in RPBE. Perhaps lower in rev-vdW-DF2, r²SCAN+rVV10 and optB88-vdW. In the model all sites are alike, and each fragment and top has the best place that was found, so on this face every site can act as the step's edge, and the terraces have no paths of their own. The precursor's carbon has no sink in the model's main runs, so any that stays shuts the face, and limits the growth by assumption. A lack of deposition by the precursor alone, or a window's upper end, is therefore no sign that it's stable. In the other limit, if its carbon can also become graphite with no barrier, which may be too easy, the precursor alone first goes on depositing at 250 °C in rev-vdW-DF2. Only bare C atoms and chains become graphite, so any other fragments can jam the face, and delay that by over 100 K.", "rev-vdW-DF2": 323.0, "r²SCAN+rVV10": 323.0, "optB88-vdW": 323.0}], "agreement": {"margin": 25.0, "all methods": {"on_each_member's_sign": {"agree": 3, "disagree": 0}, "on_each_pair's_order": {"agree": 0, "disagree": 0, "too_close_to_tell": 3}}, "r²SCAN+rVV10 against rev-vdW-DF2": {"on_each_member's_sign": {"agree": 3, "disagree": 0}, "on_each_pair's_order": {"agree": 0, "disagree": 0, "too_close_to_tell": 3}, "mean_difference": 0.0, "mean_absolute_difference_as_percent_of_the_mean_size": 0.0, "mean_absolute_difference_in_changes_between_members_as_percent_of_their_mean_size": null}, "optB88-vdW against rev-vdW-DF2": {"on_each_member's_sign": {"agree": 3, "disagree": 0}, "on_each_pair's_order": {"agree": 0, "disagree": 0, "too_close_to_tell": 3}, "mean_difference": 0.0, "mean_absolute_difference_as_percent_of_the_mean_size": 0.0, "mean_absolute_difference_in_changes_between_members_as_percent_of_their_mean_size": null}}}, {"quantity": "the lowest temperature at which the precursor by itself goes on depositing if its carbon can also become graphite with no barrier, in K", "methods_and_checks": ["Our own mean-field simulations of thermal ALD on one face of the film, every 25 °C from 50 to 650 °C, with rate constants from plane-wave DFT: rev-vdW-DF2's structures and vibrations, and each functional's single points. Doses are 10 Pa of the precursor for 2 s and 100 Pa of each co-reactant for 10 s. optB88-vdW is close kin to rev-vdW-DF2, and RPBE has no dispersion, which can give a molecule a false barrier to landing. The model has only the film's own surface and buries free carbon only where a quantity says so, so it can miss the decomposition that ends a real window. It assumes that by-products never return, so that an uphill cycle can run, that a dose of Si or B limits itself, and that just one layer of a compound film can react in a cycle, and mixes freely. It also assumes that H and a co-reactant's own species don't crowd the precursor's, though in DFT's layers they do. Many windows rest on that, so a note gives rev-vdW-DF2's value with shared crowding where it differs. Each cycle has its own list of steps, whose choice can change a carbon-bearing precursor's growth hundreds of times, and decide whether there is any. A full layer can jam, since a step's products need their whole size in it, which can give a false lack of growth. Growth can be very sensitive to those sizes: making one residue 7% smaller cut one cycle's a hundredfold, and giving fragments that differ only in H their own sizes, in place of one, moved some onsets by over 200 K, in several functionals alike. Growth counts as the film's where it's near its composition, the precursor doesn't go on depositing with its residues, and no one foreign solid stays favoured, with over one atom a nm² of its foreign elements on the face, through all the doses (in unlimited growth, the precursor's) of the last cycle, or of most of the last ones where they swing. One usually is after some dose, so a real film may be impure. Growth doesn't count as self-limited where a longer dose of the precursor, or of a co-reactant with Al or Zn, was found to raise the deposit steeply, to several layers. All four functionals put every checked deposition from a halide, a carbonyl or RuO4 too far uphill, by about half of its enthalpy's mean size, so a lack of growth, or etching, may be false even where they agree. This model missed our pass mark against published processes (70% of each outcome right, and temperatures within 50 K, better than guessing their median and 75% in order). So did an earlier version, whose cases guided its changes. It ran at its own doses, on flat faces, and is fitted to no case, but wasn't built blind to any. Growth counted, self-limited or not, at any temperature that the paper tried, unless one foreign solid stayed favoured. The figures are rev-vdW-DF2's. Its new cases are too few for a pass. Of 6 processes that grew the metal, it grew it in 3, but all of those are just old cases with one more dose. In 6 that grew an oxide or a nitride, it grew no metal, but nothing else either. For 7 precursors, its temperatures of decomposition were a mean 219 K from the published ones (42% of the absolute temperature; +162 K with its sign), or 120 K (23%; +40 K) if their carbon can become graphite, against 85 K for guessing their median. Many of the published ones are only upper bounds, and one is disputed. On the old cases, which are no test of the changes, it grew the metal in 19 of the 24 that did (RPBE in 4, and rev-vdW-DF2 in 2 if every adsorbate crowds every other), and wrongly in 3 of the 11 that didn't. It was off by 78 K (16%; +58 K) in 18 lowest reported temperatures of growth, against 47 K for guessing, and by 267 K (50%; +255 K) in 8 of decomposition, or 126 K (24%; +37 K) with graphite, against 86 K. Temperatures outside 50 to 650 °C count as those ends, and without graphite 9 of the 15 precursors didn't decompose below 650 °C. Most of the processes that grew the metal burn the ligands of Ru, Rh or Ir, and none confirms the model's growth from a chloride, or of a silicide or an aluminide. The model also missed our pass mark on published processes for Co, Cu, Ni, Pt, W and four nitrides, with no silicide or aluminide among them. They were listed beforehand, but the model was then changed after runs on closely related cycles, and a few weren't calculated. In rev-vdW-DF2 it grew the metal in 13 of 15 that did (7 if every adsorbate crowds every other, and 4 in RPBE), though two of those were only a Cu precursor's own decomposition. The count stayed at 13 until more of nitrogen's steps were added, which made it 14, but that came after these results had been seen, so the gain is no test. It grew the metal in just 2 of 12 more that had been set aside as poorer tests. It grew a conducting nitride in 2 of 10 that did, and only from 450 °C. Of 28 that gave an oxide, another nitride or nothing, it wrongly grew the conductor in 11 (4 with that crowding), and nothing in 14. With O₂ or O₃ as the only co-reactant, all 12 processes of Co, Cu, Ni and W really gave oxides, but it gave the metal in 7. It was off by a mean 122 K (23% of the absolute temperature; +89 K with its sign) in 11 lowest reported temperatures of growth, most of all on the nitrides, against 79 K for guessing their median. In 11 temperatures of decomposition, many only bounds and none on Cu or Ni, it was off by 264 K (51%; +264 K), or 135 K (26%; +84 K) with graphite, against 66 K. Those figures count as 650 °C the 2 that didn't grow below that, and the 7 that didn't decompose (1 with graphite)."], "members": [{"member": "Ir(100)", "note": "No temperature can be given in RPBE. With shared crowding, 498 K. The precursor's carbon has no sink in the model's main runs, so any that stays shuts the face, and limits the growth by assumption. A lack of deposition by the precursor alone, or a window's upper end, is therefore no sign that it's stable. In the other limit, if its carbon can also become graphite with no barrier, which may be too easy, the precursor alone first goes on depositing at 250 °C in rev-vdW-DF2. Only bare C atoms and chains become graphite, so any other fragments can jam the face, and delay that by over 100 K. Near or below the simulated amounts of C*, DFT's layers rebuild the face or react, so their saturation is unsure, and a real face may go on reacting.", "rev-vdW-DF2": 523.0, "r²SCAN+rVV10": 548.0, "optB88-vdW": 523.0}, {"member": "Ir(111)", "note": "No temperature can be given in RPBE. The precursor's carbon has no sink in the model's main runs, so any that stays shuts the face, and limits the growth by assumption. A lack of deposition by the precursor alone, or a window's upper end, is therefore no sign that it's stable. In the other limit, if its carbon can also become graphite with no barrier, which may be too easy, the precursor alone first goes on depositing at 225 °C in rev-vdW-DF2. Only bare C atoms and chains become graphite, so any other fragments can jam the face, and delay that by over 100 K.", "rev-vdW-DF2": 498.0, "r²SCAN+rVV10": 548.0, "optB88-vdW": 498.0}, {"member": "Ir(211)", "note": "No temperature can be given in RPBE. In the model all sites are alike, and each fragment and top has the best place that was found, so on this face every site can act as the step's edge, and the terraces have no paths of their own. The precursor's carbon has no sink in the model's main runs, so any that stays shuts the face, and limits the growth by assumption. A lack of deposition by the precursor alone, or a window's upper end, is therefore no sign that it's stable. In the other limit, if its carbon can also become graphite with no barrier, which may be too easy, the precursor alone first goes on depositing at 250 °C in rev-vdW-DF2. Only bare C atoms and chains become graphite, so any other fragments can jam the face, and delay that by over 100 K.", "rev-vdW-DF2": 523.0, "r²SCAN+rVV10": 548.0, "optB88-vdW": 498.0}], "agreement": {"margin": 25.0, "all methods": {"on_each_member's_sign": {"agree": 3, "disagree": 0}, "on_each_pair's_order": {"agree": 0, "disagree": 0, "too_close_to_tell": 3}}, "r²SCAN+rVV10 against rev-vdW-DF2": {"on_each_member's_sign": {"agree": 3, "disagree": 0}, "on_each_pair's_order": {"agree": 0, "disagree": 0, "too_close_to_tell": 3}, "mean_difference": 33.3, "mean_absolute_difference_as_percent_of_the_mean_size": 6.5, "mean_absolute_difference_in_changes_between_members_as_percent_of_their_mean_size": null}, "optB88-vdW against rev-vdW-DF2": {"on_each_member's_sign": {"agree": 3, "disagree": 0}, "on_each_pair's_order": {"agree": 0, "disagree": 0, "too_close_to_tell": 3}, "mean_difference": -8.33, "mean_absolute_difference_as_percent_of_the_mean_size": 1.6, "mean_absolute_difference_in_changes_between_members_as_percent_of_their_mean_size": null}}}, {"quantity": "the width of the film's window of self-limited growth up to 400 °C, in K (25 for each temperature in it)", "methods_and_checks": ["Our own mean-field simulations of thermal ALD on one face of the film, every 25 °C from 50 to 650 °C, with rate constants from plane-wave DFT: rev-vdW-DF2's structures and vibrations, and each functional's single points. Doses are 10 Pa of the precursor for 2 s and 100 Pa of each co-reactant for 10 s. optB88-vdW is close kin to rev-vdW-DF2, and RPBE has no dispersion, which can give a molecule a false barrier to landing. The model has only the film's own surface and buries free carbon only where a quantity says so, so it can miss the decomposition that ends a real window. It assumes that by-products never return, so that an uphill cycle can run, that a dose of Si or B limits itself, and that just one layer of a compound film can react in a cycle, and mixes freely. It also assumes that H and a co-reactant's own species don't crowd the precursor's, though in DFT's layers they do. Many windows rest on that, so a note gives rev-vdW-DF2's value with shared crowding where it differs. Each cycle has its own list of steps, whose choice can change a carbon-bearing precursor's growth hundreds of times, and decide whether there is any. A full layer can jam, since a step's products need their whole size in it, which can give a false lack of growth. Growth can be very sensitive to those sizes: making one residue 7% smaller cut one cycle's a hundredfold, and giving fragments that differ only in H their own sizes, in place of one, moved some onsets by over 200 K, in several functionals alike. Growth counts as the film's where it's near its composition, the precursor doesn't go on depositing with its residues, and no one foreign solid stays favoured, with over one atom a nm² of its foreign elements on the face, through all the doses (in unlimited growth, the precursor's) of the last cycle, or of most of the last ones where they swing. One usually is after some dose, so a real film may be impure. Growth doesn't count as self-limited where a longer dose of the precursor, or of a co-reactant with Al or Zn, was found to raise the deposit steeply, to several layers. All four functionals put every checked deposition from a halide, a carbonyl or RuO4 too far uphill, by about half of its enthalpy's mean size, so a lack of growth, or etching, may be false even where they agree. This model missed our pass mark against published processes (70% of each outcome right, and temperatures within 50 K, better than guessing their median and 75% in order). So did an earlier version, whose cases guided its changes. It ran at its own doses, on flat faces, and is fitted to no case, but wasn't built blind to any. Growth counted, self-limited or not, at any temperature that the paper tried, unless one foreign solid stayed favoured. The figures are rev-vdW-DF2's. Its new cases are too few for a pass. Of 6 processes that grew the metal, it grew it in 3, but all of those are just old cases with one more dose. In 6 that grew an oxide or a nitride, it grew no metal, but nothing else either. For 7 precursors, its temperatures of decomposition were a mean 219 K from the published ones (42% of the absolute temperature; +162 K with its sign), or 120 K (23%; +40 K) if their carbon can become graphite, against 85 K for guessing their median. Many of the published ones are only upper bounds, and one is disputed. On the old cases, which are no test of the changes, it grew the metal in 19 of the 24 that did (RPBE in 4, and rev-vdW-DF2 in 2 if every adsorbate crowds every other), and wrongly in 3 of the 11 that didn't. It was off by 78 K (16%; +58 K) in 18 lowest reported temperatures of growth, against 47 K for guessing, and by 267 K (50%; +255 K) in 8 of decomposition, or 126 K (24%; +37 K) with graphite, against 86 K. Temperatures outside 50 to 650 °C count as those ends, and without graphite 9 of the 15 precursors didn't decompose below 650 °C. Most of the processes that grew the metal burn the ligands of Ru, Rh or Ir, and none confirms the model's growth from a chloride, or of a silicide or an aluminide. The model also missed our pass mark on published processes for Co, Cu, Ni, Pt, W and four nitrides, with no silicide or aluminide among them. They were listed beforehand, but the model was then changed after runs on closely related cycles, and a few weren't calculated. In rev-vdW-DF2 it grew the metal in 13 of 15 that did (7 if every adsorbate crowds every other, and 4 in RPBE), though two of those were only a Cu precursor's own decomposition. The count stayed at 13 until more of nitrogen's steps were added, which made it 14, but that came after these results had been seen, so the gain is no test. It grew the metal in just 2 of 12 more that had been set aside as poorer tests. It grew a conducting nitride in 2 of 10 that did, and only from 450 °C. Of 28 that gave an oxide, another nitride or nothing, it wrongly grew the conductor in 11 (4 with that crowding), and nothing in 14. With O₂ or O₃ as the only co-reactant, all 12 processes of Co, Cu, Ni and W really gave oxides, but it gave the metal in 7. It was off by a mean 122 K (23% of the absolute temperature; +89 K with its sign) in 11 lowest reported temperatures of growth, most of all on the nitrides, against 79 K for guessing their median. In 11 temperatures of decomposition, many only bounds and none on Cu or Ni, it was off by 264 K (51%; +264 K), or 135 K (26%; +84 K) with graphite, against 66 K. Those figures count as 650 °C the 2 that didn't grow below that, and the 7 that didn't decompose (1 with graphite)."], "members": [{"member": "Ir(100)", "note": "The precursor's carbon has no sink in the model's main runs, so any that stays shuts the face, and limits the growth by assumption. A lack of deposition by the precursor alone, or a window's upper end, is therefore no sign that it's stable. In the other limit, if its carbon can also become graphite with no barrier, which may be too easy, the precursor alone first goes on depositing at 250 °C in rev-vdW-DF2. Only bare C atoms and chains become graphite, so any other fragments can jam the face, and delay that by over 100 K. Near or below the simulated amounts of B* and C*, DFT's layers rebuild the face or react, so their saturation is unsure, and a real face may go on reacting.", "rev-vdW-DF2": 0.0, "r²SCAN+rVV10": 0.0, "optB88-vdW": 0.0, "RPBE": 0.0}, {"member": "Ir(111)", "note": "The precursor's carbon has no sink in the model's main runs, so any that stays shuts the face, and limits the growth by assumption. A lack of deposition by the precursor alone, or a window's upper end, is therefore no sign that it's stable. In the other limit, if its carbon can also become graphite with no barrier, which may be too easy, the precursor alone first goes on depositing at 225 °C in rev-vdW-DF2. Only bare C atoms and chains become graphite, so any other fragments can jam the face, and delay that by over 100 K. Near or below the simulated amounts of B*, DFT's layers rebuild the face or react, so their saturation is unsure, and a real face may go on reacting.", "rev-vdW-DF2": 0.0, "r²SCAN+rVV10": 0.0, "optB88-vdW": 0.0, "RPBE": 0.0}, {"member": "Ir(211)", "note": "In the model all sites are alike, and each fragment and top has the best place that was found, so on this face every site can act as the step's edge, and the terraces have no paths of their own. The precursor's carbon has no sink in the model's main runs, so any that stays shuts the face, and limits the growth by assumption. A lack of deposition by the precursor alone, or a window's upper end, is therefore no sign that it's stable. In the other limit, if its carbon can also become graphite with no barrier, which may be too easy, the precursor alone first goes on depositing at 250 °C in rev-vdW-DF2. Only bare C atoms and chains become graphite, so any other fragments can jam the face, and delay that by over 100 K. Near or below the simulated amounts of B*, DFT's layers rebuild the face or react, so their saturation is unsure, and a real face may go on reacting.", "rev-vdW-DF2": 0.0, "r²SCAN+rVV10": 0.0, "optB88-vdW": 0.0, "RPBE": 0.0}], "agreement": {"margin": 25.0, "all methods but RPBE": {"on_each_member's_sign": {"agree": 0, "disagree": 0, "too_close_to_tell": 3}, "on_each_pair's_order": {"agree": 0, "disagree": 0, "too_close_to_tell": 3}}, "all methods": {"on_each_member's_sign": {"agree": 0, "disagree": 0, "too_close_to_tell": 3}, "on_each_pair's_order": {"agree": 0, "disagree": 0, "too_close_to_tell": 3}}, "r²SCAN+rVV10 against rev-vdW-DF2": {"on_each_member's_sign": {"agree": 0, "disagree": 0, "too_close_to_tell": 3}, "on_each_pair's_order": {"agree": 0, "disagree": 0, "too_close_to_tell": 3}, "mean_difference": 0.0, "mean_absolute_difference_as_percent_of_the_mean_size": null, "mean_absolute_difference_in_changes_between_members_as_percent_of_their_mean_size": null}, "optB88-vdW against rev-vdW-DF2": {"on_each_member's_sign": {"agree": 0, "disagree": 0, "too_close_to_tell": 3}, "on_each_pair's_order": {"agree": 0, "disagree": 0, "too_close_to_tell": 3}, "mean_difference": 0.0, "mean_absolute_difference_as_percent_of_the_mean_size": null, "mean_absolute_difference_in_changes_between_members_as_percent_of_their_mean_size": null}, "RPBE against rev-vdW-DF2": {"on_each_member's_sign": {"agree": 0, "disagree": 0, "too_close_to_tell": 3}, "on_each_pair's_order": {"agree": 0, "disagree": 0, "too_close_to_tell": 3}, "mean_difference": 0.0, "mean_absolute_difference_as_percent_of_the_mean_size": null, "mean_absolute_difference_in_changes_between_members_as_percent_of_their_mean_size": null}}}]}